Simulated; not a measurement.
{"material": "amorphous Si₄₇Ta₄₃Al₁₀ oxynitride with 35% N", "family": "silicate, aluminate and oxynitride glasses", "design": {"Al": 10, "Mg": 0, "Sr": 0, "La": 0, "Y": 0, "Sc": 0, "Ta": 43, "Ti": 0, "nitrogen": 35}, "nominal_atomic_percent": {"Si": 16.53, "Ta": 15.13, "Al": 3.52, "O": 42.13, "N": 22.69}, "method": "One small cell of this glass, which a learned potential quenched from the melt. r²SCAN in the DFT code relaxed the atoms without spin, in a cell whose volume the potential had set, and HSE06 was run on the result. A gap lies between a cell's highest filled and lowest empty levels at Γ, so tail and defect states count. The formation energy is from the elements' crystals and O₂ and N₂ molecules, with no correction. The quench is many orders of magnitude faster than any real melt's, and the glass has no hydrogen or pores, so a deposited film may be denser or lighter. This composition may crystallise, unmix or lose nitrogen when it is really melted.", "check_against_measurements": "None of these values has been checked against measurements.", "atoms_in_the_cell": {"Al": 3, "N": 17, "O": 33, "Si": 12, "Ta": 12}, "shows_crystalline_order": false, "formation_energy_ev_per_atom": -2.234, "r2scan_gap_ev": 2.45, "hse06_gap_ev": 3.346, "relaxation": {"converged": true, "steps": 9, "energy_change_ev": -0.421, "largest_force_left_ev_per_angstrom": 0.042}, "structure_from_the_learned_potential": {"cubic_cell_side_angstrom": 10.245, "positions_angstrom": {"Al": [[8.228, 3.246, 4.149], [4.123, 3.372, 2.434], [3.438, 0.91, 0.895]], "N": [[4.808, 4.99, 1.772], [8.879, 9.812, 7.189], [0.241, 3.956, 0.902], [1.823, 4.698, 5.726], [0.146, 9.362, 5.28], [4.452, 0.209, 7.415], [6.619, 4.208, 4.113], [3.625, 2.817, 4.188], [9.295, 8.704, 1.841], [2.856, 9.847, 5.129], [6.505, 3.089, 7.007], [9.768, 6.962, 6.792], [7.894, 3.223, 10.18], [6.995, 1.335, 8.743], [0.554, 1.374, 2.089], [5.265, 9.275, 5.068], [1.395, 8.656, 2.85]], "O": [[3.549, 5.467, 8.179], [4.776, 1.092, 10.016], [9.561, 2.136, 7.531], [3.964, 2.92, 6.927], [6.771, 8.756, 9.009], [5.775, 6.349, 9.604], [8.533, 4.883, 7.872], [2.231, 10.085, 0.31], [1.205, 2.027, 5.42], [9.897, 6.656, 3.698], [7.357, 0.213, 0.941], [0.615, 6.616, 1.243], [7.095, 9.473, 3.282], [7.807, 8.093, 5.441], [3.726, 7.837, 6.923], [4.64, 5.317, 5.559], [6.875, 7.823, 1.177], [2.566, 5.181, 0.305], [9.737, 10.178, 9.916], [9.289, 4.372, 5.035], [5.791, 1.644, 4.776], [8.621, 1.709, 4.917], [5.549, 2.402, 2.019], [1.859, 7.225, 5.176], [8.455, 6.976, 9.355], [0.496, 5.747, 9.031], [2.818, 2.607, 1.395], [4.085, 0.228, 2.379], [5.15, 3.433, 9.579], [8.514, 2.918, 2.475], [8.021, 5.305, 1.66], [1.344, 3.714, 3.315], [6.181, 7.069, 3.738]], "Si": [[9.384, 6.19, 8.276], [0.979, 5.384, 0.296], [1.185, 2.888, 1.901], [9.208, 8.49, 6.169], [7.689, 9.105, 1.849], [8.788, 3.888, 1.232], [6.962, 7.39, 9.847], [2.043, 3.27, 4.753], [0.142, 7.562, 2.448], [1.612, 8.806, 4.549], [4.074, 9.282, 6.296], [6.581, 8.479, 4.466]], "Ta": [[5.05, 1.812, 8.048], [6.42, 5.508, 2.737], [6.496, 1.905, 0.503], [0.195, 5.776, 5.287], [3.212, 6.043, 6.43], [0.637, 9.982, 1.33], [8.158, 10.055, 8.915], [9.908, 1.002, 5.952], [4.386, 5.084, 9.95], [4.309, 0.616, 4.159], [5.325, 3.427, 5.468], [8.057, 3.075, 8.168]]}}, "structure_relaxed_by_dft": {"cubic_cell_side_angstrom": 10.245, "positions_angstrom": {"Al": [[8.199, 3.209, 4.144], [4.122, 3.422, 2.464], [3.412, 0.946, 0.929]], "N": [[4.814, 5.032, 1.777], [8.879, 9.79, 7.152], [0.218, 3.973, 0.932], [1.785, 4.71, 5.73], [0.16, 9.375, 5.271], [4.493, 0.2, 7.376], [6.585, 4.196, 4.093], [3.601, 2.802, 4.204], [9.301, 8.684, 1.794], [2.876, 9.85, 5.133], [6.511, 3.108, 7.004], [9.775, 6.942, 6.77], [7.849, 3.249, 10.198], [6.941, 1.348, 8.774], [0.552, 1.371, 2.164], [5.303, 9.286, 5.091], [1.398, 8.71, 2.838]], "O": [[3.563, 5.487, 8.199], [4.733, 1.152, 10.04], [9.48, 2.037, 7.605], [3.97, 2.91, 6.914], [6.868, 8.741, 8.97], [5.846, 6.315, 9.577], [8.677, 4.81, 7.885], [2.205, 10.167, 0.285], [1.205, 2.031, 5.483], [9.923, 6.643, 3.649], [7.363, 0.209, 0.939], [0.686, 6.644, 1.218], [7.093, 9.453, 3.248], [7.846, 8.067, 5.377], [3.751, 7.799, 6.885], [4.564, 5.299, 5.523], [6.868, 7.82, 1.146], [2.575, 5.095, 0.306], [9.698, 0.027, 9.925], [9.261, 4.371, 4.994], [5.805, 1.662, 4.774], [8.633, 1.672, 4.915], [5.519, 2.426, 1.992], [1.851, 7.227, 5.149], [8.5, 6.908, 9.372], [0.563, 5.768, 9.023], [2.79, 2.637, 1.446], [4.052, 0.259, 2.416], [5.106, 3.492, 9.586], [8.477, 2.859, 2.462], [8.011, 5.297, 1.71], [1.306, 3.719, 3.357], [6.139, 7.084, 3.743]], "Si": [[9.436, 6.174, 8.268], [1.001, 5.38, 0.299], [1.16, 2.896, 1.942], [9.218, 8.481, 6.135], [7.709, 9.086, 1.822], [8.754, 3.881, 1.254], [7.012, 7.383, 9.827], [2.03, 3.273, 4.786], [0.174, 7.594, 2.418], [1.625, 8.807, 4.529], [4.097, 9.244, 6.282], [6.591, 8.486, 4.449]], "Ta": [[4.998, 1.776, 8.081], [6.414, 5.521, 2.759], [6.509, 1.879, 0.54], [0.184, 5.775, 5.244], [3.191, 6.019, 6.451], [0.624, 10.032, 1.297], [8.171, 10.11, 8.864], [9.928, 0.992, 5.966], [4.401, 5.125, 9.967], [4.287, 0.621, 4.181], [5.32, 3.376, 5.502], [8.023, 3.072, 8.183]]}}, "run_times": ["a learned potential's quench at 7 K/ps in LAMMPS, 4 melts to a run, 4 runs (398 to 401 atoms): 3,771 to 4,404 s each on 4 vCPUs (AMD EPYC).", "a learned potential's quench of 6 small cells in LAMMPS (82 atoms): 387 s on 4 vCPUs (AMD EPYC).", "r²SCAN relaxation, 6 runs (77 to 82 atoms): 45 to 210 s each on 16 vCPUs (AMD EPYC, Intel Xeon).", "r²SCAN single point, 6 runs (77 to 82 atoms): 7 to 14 s each on 16 vCPUs (AMD EPYC, Intel Xeon).", "HSE06 single point, 6 runs (77 to 82 atoms): 16 to 33 s each on 16 vCPUs (Intel Xeon)."]}